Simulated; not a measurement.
{"material": "Pnma HfSi(001) on P-1 CaGe₂O₅(100)", "family": "metals on semiconductors and insulators", "design": {"substrate": "CaGe2O5", "film": "HfSi", "fit": 1}, "method": "One abrupt interface between two stoichiometric slabs in vacuum, at 0 K, with the film strained to the substrate. Indices are on the axes of each space group's standard setting. Each crystal was relaxed beforehand in r²SCAN+rVV10 in VASP. The learned potential PET-MAD ranked its faces and endings, and with D3 chose the arrangement, and but for magnetic metals and some other magnets set the film's thinning and inner displacements and each slab's far face, which DFT holds as they are. r²SCAN+rVV10 in our DFT code (PAW, 480 eV, dipole correction) relaxed up to 6 Å on each side of the interface, and the same atoms of each slab alone, for up to three pairs of endings. The values are those of the pair with the highest work of separation less the cost of its two cuts, which is the potential's less what the bare slabs gain in DFT. Band edges are those of the unstrained bulk crystals in HSE06, plus any spin–orbit shift from r²SCAN in VASP, lined up by the atoms' potentials in each slab's middle, and followed to the interface along any field there.", "check_against_measurements": {"summary": "The barriers were compared with published measurements on 249 pairs, whatever face was measured and with a pair's two barriers related by its measured gap, and were 0.45 eV off for electrons and 0.53 for holes (root mean square), with the largest misses on wide gaps. Their differences between two substrates under one metal beat predicting none, though for electrons only narrowly without the gaps of over 5 eV, but those between two metals on one substrate didn't: they were 0.44 eV off against 0.38, though 70% of those measured at 0.2 eV or more had the right sign. The works were compared with those of 62 pairs, mostly from liquid drops on ceramics or glass and then raised by 28% (the median by which the solid metals' calculated surface energies exceed their liquids' measured surface tensions), and were 0.76 J/m² too high on average, most of all on nitrides, SiC and diamond, and their differences were worse than predicting none (1.04 against 0.54 J/m²). The dipole is unchecked. Where two metals' barriers were calculated to differ by 0.65 eV or more, the measured difference was typically a third of that, so a ranking of metals is the calculation's, and may not hold in real contacts. The 25 electron barriers that were calculated at 0.6 eV or less, with 1.5 eV or more for holes, were 0.5 eV too low on average. About a fifth of the library was added after this comparison: most of its magnets, ordered alloys and semimetals, every crystal of over 24 atoms, and those with Pr, Nd or a noble gas. Eleven electron barriers with those metals, seven of them Cr's, were then 0.77 eV off, or 0.43 without Cr on BN, which was 2.2 eV too low. Three more were stopped unfinished.", "properties": {"electron barrier": {"bar": "missed, with an error in a change of substrate of 0.63 eV, against a bar of 0.40 and 1.31 for predicting no change", "least_change_taken_as_resolved": "0.65 eV"}, "hole barrier": {"bar": "missed, with an error in a change of substrate of 0.80 eV, against a bar of 0.40 and 1.71 for predicting no change", "least_change_taken_as_resolved": "0.8 eV"}}, "failed": {"a barrier's change between two metals on one substrate": "an error of 0.44 eV, against a bar of 0.40 and 0.38 for predicting no change", "work of separation": "an error in a change of 1.04 J/m², against a bar of 0.45 and 0.54 for predicting no change"}}, "known_limit": "Against measurements of liquid metals on crystals with a gap, this method's works of separation did worse than predicting no change. They are those of ideal, clean faces, and can be many times the measured ones, above all on diamond, SiC and nitrides.", "warnings": ["Nothing tests how far the two crystals would react in time, or whether this interface could be grown. Other faces, endings or oxygen contents can give very different values."], "substrate": {"formula": "CaGe2O5", "space_group": "P-1", "lattice_lengths_A": [5.413, 5.526, 6.858], "face": "(100)", "cells_in_the_ending": 1, "outer_planes_before_relaxing": "GeO₂, O₂ at 1.2 Å, Ge₂ at 1.5 Å, O₂ at 1.9 Å", "on_the_relaxed_bare_face": "each element's outermost atom lies at a depth of 0.0 Å for O, 0.9 Å for Ge and 3.3 Å for Ca", "hse06_gap_eV": 4.67, "r2scan_rvv10_gap_without_spin_orbit_coupling_eV": 3.48, "spin_orbit_coupling_included": true, "bare_ionisation_energy_eV": 9.84, "bare_electron_affinity_eV": 5.17}, "film": {"formula": "HfSi", "space_group": "Pnma", "lattice_lengths_A": [6.853, 3.761, 5.218], "face": "(001)", "cells_in_the_ending": 1, "outer_planes_before_relaxing": "HfSi, HfSi at 1.3 Å, HfSi at 2.6 Å", "on_the_relaxed_bare_face": "each element's outermost atom lies at a depth of 0.0 Å for Si and 0.1 Å for Hf", "note": "The lattice lengths are the unstrained crystal's, and the bare levels the strained film's.", "bare_work_function_eV": 3.75}, "fit": "3 cells of HfSi(001) on 2 of CaGe₂O₅(100), with [110] along [011], in 73.2 Å² and 188 atoms; the film is strained by −1.8% and −3.5% in the plane and +1.4% along its normal", "values": {"electron_barrier_eV": 1.04, "hole_barrier_eV": 3.63, "work_of_separation_J_per_m2": 2.54, "shortest_distance_across_A": 2.15, "interface_dipole_eV": -2.45}, "standard_errors": {}, "definitions": {"electron_barrier_eV": "The substrate's conduction edge less the Fermi level.", "hole_barrier_eV": "The Fermi level less the substrate's valence edge.", "work_of_separation_J_per_m2": "The energy to part the interface into two relaxed slabs, with the film still strained.", "shortest_distance_across_A": "The shortest distance between an atom of the substrate and one of the film.", "interface_dipole_eV": "How far joining raises the film's levels against the substrate's, from where a common vacuum level puts them."}, "search": ["the learned potential PET-MAD, with D3's dispersion, relaxed 48 placings of 3 pairs of endings, and has a work of separation of 2.59 J/m² for this one", "CaGe₂O₅ ends, before relaxing and in one cell of its face, in GeO₂, O₂ at 1.2 Å, Ge₂ at 1.5 Å, O₂ at 1.9 Å", "HfSi ends, before relaxing and in one cell of its face, in HfSi, HfSi at 1.3 Å, HfSi at 2.6 Å"], "other_endings": ["in the same DFT with CaGe₂O₅ ending in CaO, CaO at 1.5 Å, GeO₂ at 1.8 Å, O₂ at 2.9 Å, which ranks 0.96 J/m² behind: electron barrier 0.25 eV, hole barrier 4.42 eV, dipole +2.86 eV and work of separation 1.59 J/m², with a bare ionisation energy of 5.32 eV for CaGe₂O₅ and Hf–O nearest across (its joined cell's furthest atom, of O, moved 1.30 Å; less sure, for charge in r²SCAN's own bands, a rearranged joined cell and the start of a reaction or of mixing)", "in the same DFT with CaGe₂O₅ ending in O, CaGeO at 1.5 Å, O at 1.8 Å, O₂ at 2.7 Å, which ranks 1.07 J/m² behind: electron barrier 0.10 eV, hole barrier 4.57 eV, dipole −0.38 eV and work of separation 1.30 J/m², with a bare ionisation energy of 8.71 eV for CaGe₂O₅ and Hf–O nearest across (its joined cell's furthest atom, of O, moved 0.64 Å; less sure, for charge in r²SCAN's own bands)"], "bonding": "shortest distance across 2.15 Å (Hf–O, the film's atom first); contacts within 1.17 times their covalent radii and 0.7 Å of both atoms' shortest: Hf–O 8.2 per nm² at 2.15–2.23 Å, Si–Ge 2.7 per nm² at 2.39–2.67 Å, Hf–Ge 2.7 per nm² at 2.60–2.82 Å", "structure": {"cell_A": [[3.761, 6.627, 0.0], [-7.29, 6.627, 0.0], [0.0, 0.0, 46.08]], "symbols": "Ca O O Ca Ge O O O O Ge Ge O O O O Ge Ca O O Ca Ge O O O O Ge Ge O O O O Ge Ca O O Ca Ge O O O O Ge Ge O O O O Ge Ca O O Ca Ge O O O O Ge Ge O O O O Ge Ca O O Ca Ge O O O O Ge Ge O O O O Ge Ca O O Ca Ge O O O O Ge Ge O O O O Ge Ca O O Ca Ge O O O O Ge Ge O O O O Ge Ca O O Ca Ge O O O O Ge Ge O O O O Ge Hf Si Si Hf Hf Si Si Hf Hf Si Si Hf Hf Si Si Hf Hf Si Si Hf Hf Si Si Hf Hf Si Si Hf Hf Si Si Hf Hf Si Si Hf Hf Si Si Hf Hf Si Si Hf Hf Si Si Hf Hf Si Si Hf Hf Si Si Hf Hf Si Si Hf", "substrate_atoms": 128, "positions_from_the_learned_potential_A": [[-0.02, 0.13, 6.96], [-5.08, 7.3, 6.8], [-0.41, 1.97, 7.94], [-5.52, 9.42, 8.14], [0.86, 6.37, 8.23], [2.29, 5.34, 8.13], [-0.55, 5.34, 8.42], [-4.42, 7.63, 9.44], [-3.8, 10.08, 9.49], [-2.74, 8.57, 9.68], [-3.67, 11.84, 9.79], [-0.05, 0.38, 10.03], [0.67, 2.81, 10.18], [2.18, 5.18, 11.05], [-0.64, 5.11, 11.25], [0.8, 4.13, 11.32], [-5.57, 7.56, 11.45], [-3.32, 8.71, 11.63], [1.18, 3.32, 12.83], [-3.89, 11.12, 13.02], [-2.97, 7.93, 13.16], [-7.06, 6.93, 13.21], [-4.38, 6.92, 13.42], [-2.84, 9.24, 14.32], [-0.34, 5.02, 14.36], [0.59, 3.5, 14.7], [-5.82, 6.81, 14.7], [-5.77, 8.6, 15.04], [2.25, 4.38, 15.08], [0.04, 0.08, 15.98], [-4.57, 6.69, 16.19], [2.39, 5.69, 16.24], [-3.98, 9.12, 16.38], [0.0, 3.67, 16.57], [2.76, 4.89, 17.77], [-0.54, 6.06, 17.96], [0.38, 2.87, 18.1], [-5.48, 8.5, 18.15], [-2.8, 8.48, 18.36], [0.51, 4.18, 19.25], [1.24, 6.58, 19.29], [2.18, 5.06, 19.63], [-4.23, 8.38, 19.63], [-4.18, 10.17, 19.98], [-3.45, 12.57, 20.02], [-5.64, 8.28, 20.94], [-2.96, 8.27, 21.13], [0.24, 0.66, 21.1], [-0.64, 4.08, 21.3], [1.56, 5.19, 21.48], [-1.27, 6.41, 22.74], [-4.39, 7.6, 22.86], [1.92, 4.45, 23.05], [-3.91, 10.1, 23.13], [0.48, 3.48, 23.31], [2.08, 5.86, 24.05], [-2.76, 8.17, 24.34], [-0.01, 0.08, 24.29], [-0.9, 3.34, 24.58], [-0.71, 5.12, 25.14], [-5.77, 7.73, 24.63], [-4.13, 9.85, 25.87], [0.33, 3.1, 26.09], [-5.47, 8.65, 26.1], [-1.78, 6.76, 6.96], [0.45, 7.3, 6.8], [-2.17, 8.59, 7.94], [0.01, 9.42, 8.14], [-4.66, 6.37, 8.23], [-3.23, 5.34, 8.13], [-2.31, 11.96, 8.42], [1.11, 7.63, 9.44], [-2.04, 3.45, 9.49], [-0.98, 1.95, 9.68], [-1.9, 5.21, 9.79], [-1.81, 7.0, 10.03], [-1.09, 9.44, 10.18], [-3.34, 5.18, 11.05], [-2.41, 11.73, 11.25], [-0.96, 10.76, 11.32], [-0.05, 7.56, 11.45], [-1.56, 2.08, 11.63], [-0.59, 9.95, 12.83], [-2.13, 4.5, 13.02], [-1.21, 1.3, 13.16], [-1.54, 6.93, 13.21], [1.14, 6.92, 13.42], [-1.07, 2.62, 14.32], [-2.11, 11.65, 14.36], [-1.17, 10.12, 14.7], [-0.29, 6.81, 14.7], [-0.24, 8.6, 15.04], [-3.27, 4.38, 15.08], [-1.73, 6.7, 15.98], [0.95, 6.69, 16.19], [-3.14, 5.69, 16.24], [-2.22, 2.5, 16.38], [-1.76, 10.3, 16.57], [-2.76, 4.89, 17.77], [-6.07, 6.06, 17.96], [-1.39, 9.49, 18.1], [0.05, 8.5, 18.15], [-1.03, 1.86, 18.36], [-1.25, 10.81, 19.25], [-4.28, 6.58, 19.29], [-3.35, 5.06, 19.63], [1.29, 8.38, 19.63], [-2.42, 3.54, 19.98], [-1.69, 5.94, 20.02], [-0.14, 8.24, 20.95], [-1.2, 1.63, 21.14], [-1.55, 7.24, 21.18], [-2.41, 10.71, 21.28], [-3.89, 5.31, 21.6], [-6.68, 6.4, 22.61], [1.04, 7.63, 22.87], [-3.57, 4.5, 23.14], [-2.13, 3.49, 23.1], [-1.32, 10.24, 23.27], [-3.38, 5.69, 24.45], [-1.05, 1.53, 24.38], [-1.71, 6.68, 24.62], [-2.61, 9.97, 24.57], [-2.93, 11.87, 25.17], [-0.19, 7.73, 24.72], [-2.49, 3.36, 25.73], [-1.3, 10.08, 25.89], [0.06, 8.63, 26.2], [0.02, 8.38, 39.16], [-1.89, 3.55, 39.28], [1.84, 6.75, 38.17], [-0.02, 4.87, 37.95], [-1.89, 2.61, 36.63], [0.01, 7.34, 36.61], [-0.03, 4.04, 35.37], [1.83, 5.92, 35.33], [0.02, 8.21, 34.02], [-1.88, 3.47, 33.95], [1.84, 6.78, 32.76], [-0.02, 4.9, 32.69], [-1.9, 2.61, 31.38], [-0.0, 7.34, 31.34], [-0.05, 4.03, 30.09], [1.83, 5.91, 30.09], [0.02, 8.14, 28.78], [-1.91, 3.45, 28.66], [1.86, 6.73, 27.43], [-0.06, 4.87, 27.22], [-0.06, 1.75, 39.16], [1.8, 3.55, 39.28], [-5.53, 6.75, 38.17], [-3.63, 11.5, 37.95], [-5.5, 9.23, 36.63], [-0.07, 0.71, 36.61], [-3.64, 10.67, 35.37], [-5.54, 5.92, 35.33], [-0.06, 1.58, 34.02], [1.8, 3.47, 33.95], [-5.53, 6.78, 32.76], [-3.63, 11.52, 32.69], [-5.5, 9.24, 31.39], [-0.07, 0.74, 31.32], [-3.62, 10.67, 30.12], [-5.53, 5.93, 30.1], [-0.07, 1.54, 28.72], [1.81, 3.5, 28.74], [-5.43, 6.68, 27.53], [-3.59, 11.48, 27.19], [-3.66, 8.38, 39.16], [-1.81, 10.18, 39.28], [-1.84, 6.75, 38.17], [-3.71, 4.87, 37.95], [-1.81, 9.23, 36.63], [-3.68, 7.34, 36.61], [-3.72, 4.04, 35.37], [-1.85, 5.92, 35.33], [-3.67, 8.21, 34.02], [-1.8, 10.1, 33.95], [-1.84, 6.78, 32.76], [-3.71, 4.9, 32.69], [-1.8, 9.25, 31.38], [-3.67, 7.36, 31.34], [-3.71, 4.04, 30.1], [-1.86, 5.92, 30.02], [-3.65, 8.2, 28.79], [-1.78, 10.12, 28.67], [-1.92, 6.84, 27.38], [-3.65, 4.76, 26.96]], "relaxed_positions_A": [[-0.02, 0.13, 6.96], [-5.08, 7.3, 6.8], [-0.41, 1.97, 7.94], [-5.52, 9.42, 8.14], [0.86, 6.37, 8.23], [2.29, 5.34, 8.13], [-0.55, 5.34, 8.42], [-4.42, 7.63, 9.44], [-3.8, 10.08, 9.49], [-2.74, 8.57, 9.68], [-3.67, 11.84, 9.79], [-0.05, 0.38, 10.03], [0.67, 2.81, 10.18], [2.18, 5.18, 11.05], [-0.64, 5.11, 11.25], [0.8, 4.13, 11.32], [-5.57, 7.56, 11.45], [-3.32, 8.71, 11.63], [1.18, 3.32, 12.83], [-3.89, 11.12, 13.02], [-2.97, 7.93, 13.16], [-7.06, 6.93, 13.21], [-4.38, 6.92, 13.42], [-2.84, 9.24, 14.32], [-0.34, 5.02, 14.36], [0.59, 3.5, 14.7], [-5.82, 6.81, 14.7], [-5.77, 8.6, 15.04], [2.25, 4.38, 15.08], [0.04, 0.08, 15.98], [-4.57, 6.69, 16.19], [2.39, 5.69, 16.24], [-3.98, 9.12, 16.38], [0.0, 3.67, 16.57], [2.76, 4.89, 17.77], [-0.54, 6.06, 17.96], [0.38, 2.87, 18.1], [-5.48, 8.5, 18.15], [-2.8, 8.48, 18.36], [0.51, 4.18, 19.25], [1.24, 6.58, 19.29], [2.18, 5.06, 19.63], [-4.23, 8.38, 19.63], [-4.18, 10.17, 19.98], [-3.45, 12.57, 20.02], [-5.64, 8.27, 20.92], [-2.96, 8.27, 21.11], [0.23, 0.66, 21.11], [-0.66, 4.1, 21.32], [1.57, 5.18, 21.46], [-1.24, 6.42, 22.74], [-4.37, 7.6, 22.87], [1.91, 4.45, 23.05], [-3.93, 10.1, 23.14], [0.47, 3.5, 23.29], [2.06, 5.88, 24.01], [-2.73, 8.2, 24.31], [-0.03, 0.08, 24.29], [-0.91, 3.35, 24.59], [-0.69, 5.13, 25.14], [-5.78, 7.71, 24.61], [-4.1, 9.77, 25.96], [0.34, 3.09, 26.09], [-5.49, 8.6, 26.11], [-1.78, 6.76, 6.96], [0.45, 7.3, 6.8], [-2.17, 8.59, 7.94], [0.01, 9.42, 8.14], [-4.66, 6.37, 8.23], [-3.23, 5.34, 8.13], [-2.31, 11.96, 8.42], [1.11, 7.63, 9.44], [-2.04, 3.45, 9.49], [-0.98, 1.95, 9.68], [-1.9, 5.21, 9.79], [-1.81, 7.0, 10.03], [-1.09, 9.44, 10.18], [-3.34, 5.18, 11.05], [-2.41, 11.73, 11.25], [-0.96, 10.76, 11.32], [-0.05, 7.56, 11.45], [-1.56, 2.08, 11.63], [-0.59, 9.95, 12.83], [-2.13, 4.5, 13.02], [-1.21, 1.3, 13.16], [-1.54, 6.93, 13.21], [1.14, 6.92, 13.42], [-1.07, 2.62, 14.32], [-2.11, 11.65, 14.36], [-1.17, 10.12, 14.7], [-0.29, 6.81, 14.7], [-0.24, 8.6, 15.04], [-3.27, 4.38, 15.08], [-1.73, 6.7, 15.98], [0.95, 6.69, 16.19], [-3.14, 5.69, 16.24], [-2.22, 2.5, 16.38], [-1.76, 10.3, 16.57], [-2.76, 4.89, 17.77], [-6.07, 6.06, 17.96], [-1.39, 9.49, 18.1], [0.05, 8.5, 18.15], [-1.03, 1.86, 18.36], [-1.25, 10.81, 19.25], [-4.28, 6.58, 19.29], [-3.35, 5.06, 19.63], [1.29, 8.38, 19.63], [-2.42, 3.54, 19.98], [-1.69, 5.94, 20.02], [-0.14, 8.24, 20.92], [-1.2, 1.64, 21.12], [-1.55, 7.24, 21.19], [-2.42, 10.72, 21.3], [-3.89, 5.29, 21.57], [-6.69, 6.39, 22.6], [1.03, 7.65, 22.87], [-3.56, 4.52, 23.14], [-2.14, 3.5, 23.1], [-1.34, 10.3, 23.27], [-3.37, 5.75, 24.39], [-1.05, 1.55, 24.36], [-1.7, 6.7, 24.68], [-2.61, 9.98, 24.59], [-3.0, 11.85, 25.17], [-0.19, 7.78, 24.7], [-2.47, 3.39, 25.73], [-1.28, 10.12, 25.87], [0.08, 8.67, 26.19], [0.03, 8.41, 39.19], [-1.88, 3.58, 39.31], [1.85, 6.78, 38.2], [-0.02, 4.9, 37.98], [-1.89, 2.63, 36.67], [0.01, 7.36, 36.64], [-0.03, 4.07, 35.41], [1.84, 5.95, 35.36], [0.02, 8.24, 34.06], [-1.87, 3.5, 33.98], [1.85, 6.81, 32.79], [-0.02, 4.92, 32.72], [-1.89, 2.64, 31.41], [0.0, 7.38, 31.32], [-0.05, 4.07, 30.12], [1.85, 5.93, 30.11], [0.01, 8.15, 28.74], [-1.89, 3.46, 28.68], [1.85, 6.72, 27.44], [-0.05, 4.86, 27.24], [-0.05, 1.78, 39.19], [1.8, 3.58, 39.31], [-5.52, 6.78, 38.2], [-3.62, 11.53, 37.98], [-5.49, 9.26, 36.67], [-0.07, 0.74, 36.64], [-3.63, 10.69, 35.41], [-5.53, 5.95, 35.36], [-0.05, 1.61, 34.06], [1.81, 3.5, 33.98], [-5.52, 6.81, 32.79], [-3.62, 11.55, 32.72], [-5.49, 9.28, 31.42], [-0.07, 0.77, 31.33], [-3.62, 10.7, 30.14], [-5.52, 5.95, 30.12], [-0.07, 1.54, 28.74], [1.8, 3.52, 28.75], [-5.46, 6.68, 27.52], [-3.62, 11.48, 27.21], [-3.66, 8.41, 39.19], [-1.8, 10.21, 39.31], [-1.84, 6.78, 38.2], [-3.7, 4.9, 37.98], [-1.81, 9.26, 36.67], [-3.67, 7.36, 36.64], [-3.71, 4.07, 35.41], [-1.85, 5.95, 35.36], [-3.66, 8.24, 34.06], [-1.8, 10.12, 33.98], [-1.84, 6.81, 32.79], [-3.7, 4.92, 32.72], [-1.81, 9.28, 31.41], [-3.66, 7.39, 31.34], [-3.71, 4.06, 30.1], [-1.86, 5.94, 30.04], [-3.66, 8.2, 28.79], [-1.8, 10.1, 28.68], [-1.9, 6.81, 27.34], [-3.68, 4.73, 27.04]], "largest_force_eV_per_A": 0.027}, "run_times": ["structure search with the learned potential PET-MAD and D3 (188 atoms): 859 s on 16 vCPUs (AMD EPYC).", "r²SCAN+rVV10 potentials and edges of a bulk crystal in our DFT code (16 atoms): 7 s on 16 vCPUs (AMD EPYC).", "HSE06 band edges of a bulk crystal in our DFT code (16 atoms): 16 s on 16 vCPUs (AMD EPYC).", "r²SCAN+rVV10 relaxation of a slab in our DFT code, 7 runs (60 to 188 atoms): 106 to 867 s each on 16 vCPUs (Intel Xeon).", "r²SCAN+rVV10 single point of a slab in our DFT code, 5 runs (60 to 188 atoms): 109 to 840 s each on 16 vCPUs (Intel Xeon).", "r²SCAN+rVV10 single point of a slab in our DFT code, 2 runs (188 atoms): 338 to 368 s each on 60 vCPUs (Intel Xeon)."]}